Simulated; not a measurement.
{"series": "Adsorption of CoCp(CO)2 on wurtzite ZnO(10-10)", "what_changes": "how the surface is ended", "about": "These values are gathered from the members' own records, and the series may have further members that aren't given here. A pair of members is compared in the methods that have both. The methods disagree on it if two put it in opposite orders, each by more than any stated margin, and it's otherwise too close to tell if one is within that margin. Signs are counted likewise. A percentage is null where the mean size is within the margin. Agreement between methods doesn't show that they're right.", "quantities": [{"quantity": "adsorption energy, in eV", "methods_and_checks": ["Plane-wave PAW DFT, with one adsorbate in a periodic slab's cell. A learned potential proposed the poses, r²SCAN+rVV10 relaxed the best, and the other functionals took its lowest structure, which they relaxed again on metals and left as it was elsewhere, so another form may be lower in them. Each value is for the lowest structure found in which the adsorbate stays whole, counted from the clean slab and the free adsorbate, and is negative for binding. A member that reacted in every start, or in effect in its lowest structure, is missing. Reactions weren't searched for and no barrier was calculated, so a member with no remark on a lower product may be only metastable too. Members can also differ in their cell, as each one's coverage shows, and unlike surfaces in their slab's thickness and in how fully they're ended."], "members": [{"member": "bare wurtzite ZnO(10-10)", "note": "0.7 per nm²; Co bonded to the surface's Zn at 2.41 Å; its class is unchecked against measurements", "r²SCAN+rVV10": -2.04, "rev-vdW-DF2": -1.69, "RPBE-D3": -1.59, "HSE06-D3": -1.98, "ωB97M-V": -1.92}, {"member": "fluorinated wurtzite ZnO(10-10), with 11.9 F per nm²", "note": "0.7 per nm²; Co bonded to the surface's Zn at 2.43 Å, with 1 Zn–O bond of the slab opened; counted from a metastable form of the clean slab; its class is unchecked against measurements", "r²SCAN+rVV10": -1.32, "rev-vdW-DF2": -1.13, "RPBE-D3": -1.09, "HSE06-D3": -1.15, "ωB97M-V": -1.28}, {"member": "hydroxylated wurtzite ZnO(10-10), with 3.0 terminal OH, 3.0 bridging OH and 3.0 H₂O per nm²", "note": "0.7 per nm²; no bond to the surface; its class is unchecked against measurements", "r²SCAN+rVV10": -0.63, "rev-vdW-DF2": -0.52, "RPBE-D3": -0.62, "HSE06-D3": -0.62, "ωB97M-V": -0.61}], "agreement": {"margin": 0.05, "all methods": {"on_each_member's_sign": {"agree": 3, "disagree": 0}, "on_each_pair's_order": {"agree": 3, "disagree": 0}}, "rev-vdW-DF2 against r²SCAN+rVV10": {"on_each_member's_sign": {"agree": 3, "disagree": 0}, "on_each_pair's_order": {"agree": 3, "disagree": 0}, "mean_difference": 0.217, "mean_absolute_difference_as_percent_of_the_mean_size": 16.3, "mean_absolute_difference_in_changes_between_members_as_percent_of_their_mean_size": 17.0}, "RPBE-D3 against r²SCAN+rVV10": {"on_each_member's_sign": {"agree": 3, "disagree": 0}, "on_each_pair's_order": {"agree": 3, "disagree": 0}, "mean_difference": 0.23, "mean_absolute_difference_as_percent_of_the_mean_size": 17.3, "mean_absolute_difference_in_changes_between_members_as_percent_of_their_mean_size": 31.2}, "HSE06-D3 against r²SCAN+rVV10": {"on_each_member's_sign": {"agree": 3, "disagree": 0}, "on_each_pair's_order": {"agree": 3, "disagree": 0}, "mean_difference": 0.08, "mean_absolute_difference_as_percent_of_the_mean_size": 6.0, "mean_absolute_difference_in_changes_between_members_as_percent_of_their_mean_size": 11.3}, "ωB97M-V against r²SCAN+rVV10": {"on_each_member's_sign": {"agree": 3, "disagree": 0}, "on_each_pair's_order": {"agree": 3, "disagree": 0}, "mean_difference": 0.06, "mean_absolute_difference_as_percent_of_the_mean_size": 4.5, "mean_absolute_difference_in_changes_between_members_as_percent_of_their_mean_size": 7.1}}}]}